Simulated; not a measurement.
{"title": "Ordered monolayers of R–SH (R = undec-10-enyl) on bare Mo(110)", "method": "Plane-wave PAW DFT in VASP 6.6.1, at 0 K with no vibrations. rev-vdW-DF2 relaxed the structures, and r²SCAN+rVV10, optB88-vdW and BEEF-vdW are single points on those. The three vdW-DFs use VASP's recommended PAW datasets at 500 eV, and r²SCAN+rVV10 harder ones at 600 eV. The single points have real-space projectors, a dipole correction and on a metal a finer mesh of k-points than the relaxations. Smearing is Gaussian, of 0.15 eV on a metal and otherwise 0.03, and energies are extrapolated to none. At each density, rigid molecules with extended chains were packed from random starts, the learned potential PET-MAD-S with D3 relaxed and varied the best of those, and DFT relaxed the lowest few. The free molecule is the lowest of up to four conformers, with its chain extended.", "known_errors": "This kind of calculation missed our marks against measured monolayers, each of which was compared at its measured density, or else at the one with the lowest energy per molecule. For 33 layers the change of work function was off by 0.5 to 0.6 eV (69 to 87%, by the functional), mostly too negative, which is about as poor as guessing one value. Only 8 of those were measured from a clean face, and there rev-vdW-DF2 was off by 0.4 eV (56%). The tilts of 22 were off by 23° (109%), mostly too large. The thicknesses of 13 were off by 18%, and the densities of 18 by 19%, both mostly too small. The energies are unchecked. A second, harder search of 55 random layers found a packing over 0.1 eV lower for 3 of them, by up to 0.3 eV (16%). It moved their changes of work function, which depend strongly on the packing, by about 0.14 eV (12%) on average, and by up to 1.6 eV. Finer k-points moved 16 layers' energies by at most 0.02 eV (0.3% on average). The layer is a perfect crystal with at most three molecules in its cell, on a flat face. So small a cell can space the heads unevenly, which overstates a layer's crowding. A real layer has disordered chains, domains and pinholes, and may rebuild the face, as thiolates do on Cu, Ag and Au by binding adatoms. The search started from the stated form of the head, with acidic protons free to move, so another form may be lower. No barrier to forming the layer, or to its falling apart, was calculated. The energies leave out the entropy that a gas loses on binding, and any solvent, so they don't by themselves say which density forms. ", "face": {"name": "bare Mo(110)", "made": "The slab was cut from the bulk crystal, with 4 atomic layers. The lowest 2 are held at the bulk's places. It keeps the lattice constants of r²SCAN+rVV10, and was relaxed again in each layer's own cell."}, "molecule": {"formula": "C₁₁H₂₂S", "smiles": "SCCCCCCCCCC=C", "R": "undec-10-enyl"}, "equation": "R–SH → RS* + ½ H₂", "notation": "* marks what is on the face, and a negative energy is downhill from the clean face and the gas. A tilt is from the face's normal, and the thickness runs from the clean face's highest atom to each molecule's highest, both other than H, and is averaged over the cell's molecules. The change of work function is that of the vacuum level over the face, against that under the slab.", "layers": [{"molecules_per_nm²": 4.77, "area_per_molecule_Å²": 21.0, "molecules_in_the_cell": 1, "k_points": "9×10", "energy_of_the_equation_per_molecule_eV": {"rev-vdW-DF2": -3.3, "r²SCAN+rVV10": -3.51, "optB88-vdW": -3.59, "BEEF-vdW": -2.84}, "energy_per_area_in_rev-vdW-DF2_eV_per_nm²": -15.7, "change_of_work_function_eV": {"rev-vdW-DF2": -1.7, "r²SCAN+rVV10": -1.76, "optB88-vdW": -1.65, "BEEF-vdW": -1.53}, "work_function_of_the_clean_slab_eV": {"rev-vdW-DF2": 4.83, "r²SCAN+rVV10": 4.76, "optB88-vdW": 4.85, "BEEF-vdW": 4.79}, "tilt_of_each_tail_degrees": [34], "thickness_Å": 13.8, "gauche_bonds_within_the_cell's_tails": 0, "each_molecule's_bonds_to_the_face_Å": ["S–Mo 2.42, S–Mo 2.47, S–Mo 2.51"], "packings_relaxed_with_the_potential": 59, "DFT's_other_packings_above_it_eV_per_molecule": [0.03, 0.09]}, {"molecules_per_nm²": 4.09, "area_per_molecule_Å²": 24.5, "molecules_in_the_cell": 2, "k_points": "4×9", "energy_of_the_equation_per_molecule_eV": {"rev-vdW-DF2": -3.33, "r²SCAN+rVV10": -3.53, "optB88-vdW": -3.59, "BEEF-vdW": -2.86}, "energy_per_area_in_rev-vdW-DF2_eV_per_nm²": -13.6, "change_of_work_function_eV": {"rev-vdW-DF2": -1.68, "r²SCAN+rVV10": -1.74, "optB88-vdW": -1.65, "BEEF-vdW": -1.53}, "work_function_of_the_clean_slab_eV": {"rev-vdW-DF2": 4.83, "r²SCAN+rVV10": 4.77, "optB88-vdW": 4.86, "BEEF-vdW": 4.8}, "tilt_of_each_tail_degrees": [44, 45], "thickness_Å": 12.2, "gauche_bonds_within_the_cell's_tails": 0, "each_molecule's_bonds_to_the_face_Å": ["S–Mo 2.39, S–Mo 2.41, S–Mo 2.63, S–Mo 2.81", "S–Mo 2.42, S–Mo 2.46, S–Mo 2.49"], "packings_relaxed_with_the_potential": 78, "DFT's_other_packings_above_it_eV_per_molecule": [0.06, 0.1]}, {"molecules_per_nm²": 3.58, "area_per_molecule_Å²": 28.0, "molecules_in_the_cell": 1, "k_points": "7×9", "energy_of_the_equation_per_molecule_eV": {"rev-vdW-DF2": -3.35, "r²SCAN+rVV10": -3.52, "optB88-vdW": -3.62, "BEEF-vdW": -2.94}, "energy_per_area_in_rev-vdW-DF2_eV_per_nm²": -12.0, "change_of_work_function_eV": {"rev-vdW-DF2": -1.32, "r²SCAN+rVV10": -1.38, "optB88-vdW": -1.3, "BEEF-vdW": -1.19}, "work_function_of_the_clean_slab_eV": {"rev-vdW-DF2": 4.82, "r²SCAN+rVV10": 4.76, "optB88-vdW": 4.85, "BEEF-vdW": 4.79}, "tilt_of_each_tail_degrees": [50], "thickness_Å": 11.3, "gauche_bonds_within_the_cell's_tails": 0, "each_molecule's_bonds_to_the_face_Å": ["S–Mo 2.45, S–Mo 2.47, S–Mo 2.48"], "packings_relaxed_with_the_potential": 78, "DFT's_other_packings_above_it_eV_per_molecule": [0.07, 0.12]}], "between_the_densities": {"molecules_per_nm²_with_the_lowest_energy_per_molecule": {"rev-vdW-DF2": 3.58, "r²SCAN+rVV10": 4.09, "optB88-vdW": 3.58, "BEEF-vdW": 3.58}, "one_density_is_within_0.05_eV_of_the_lowest_in_every_method": true, "energy_of_each_added_molecule_eV": {"from 3.58 to 4.09 per nm²": {"rev-vdW-DF2": -3.1, "r²SCAN+rVV10": -3.6, "optB88-vdW": -3.4, "BEEF-vdW": -2.3}, "from 4.09 to 4.77 per nm²": {"rev-vdW-DF2": -3.2, "r²SCAN+rVV10": -3.4, "optB88-vdW": -3.6, "BEEF-vdW": -2.7}}, "note": "An added molecule's energy is a small difference between two layers, which magnifies their errors several times."}, "structure_of_one_layer": {"molecules_per_nm²": 4.77, "cell_Å": [[0.908, 5.134, 0.0], [-3.63, 2.567, 0.0], [0.0, 0.0, 42.0]], "atoms_Å": ["Mo -2.72 3.85 1.00 held", "Mo -1.82 5.13 3.22 held", "Mo -1.83 1.28 5.44", "Mo -0.93 2.56 7.61", "Mo 0.00 3.85 1.00 held", "Mo 0.00 0.00 3.22 held", "Mo -2.71 3.87 5.44", "Mo -1.83 5.14 7.67", "Mo -1.82 1.28 1.00 held", "Mo -0.91 2.57 3.22 held", "Mo 0.00 3.85 5.46", "Mo -0.02 0.01 7.60", "S 0.35 3.64 9.42", "C 0.99 3.47 11.17", "C 0.91 2.05 11.71", "C 1.36 2.01 13.18", "C 1.30 0.63 13.83", "C 1.75 0.66 15.29", "C 1.68 -0.70 15.98", "C 2.14 -0.67 17.44", "C 2.02 -2.02 18.14", "C 2.46 -1.98 19.61", "C 2.33 -3.31 20.29", "C 1.55 -3.55 21.35", "H 2.02 3.84 11.12", "H 0.39 4.17 11.77", "H -0.13 1.68 11.63", "H 1.52 1.38 11.09", "H 2.40 2.40 13.25", "H 0.74 2.72 13.77", "H 0.26 0.25 13.78", "H 1.92 -0.08 13.26", "H 1.14 1.39 15.86", "H 2.79 1.04 15.35", "H 0.64 -1.08 15.94", "H 2.29 -1.44 15.42", "H 3.19 -0.32 17.49", "H 1.54 0.08 18.00", "H 2.62 -2.78 17.60", "H 0.97 -2.38 18.09", "H 3.52 -1.65 19.66", "H 1.87 -1.22 20.16", "H 2.90 -4.14 19.86", "H 0.96 -2.76 21.82", "H 1.48 -4.55 21.80"]}, "run_times": ["rev-vdW-DF2 relaxation of a molecule in VASP, with the learned potential PET-MAD-S choosing the steps, 4 runs (34 atoms): 273 to 756 s each on 32 vCPUs (AMD EPYC).", "single points of a molecule in VASP, in rev-vdW-DF2, optB88-vdW, BEEF-vdW (34 atoms): 406 s on 32 vCPUs (AMD EPYC).", "single points of a molecule in VASP, in r²SCAN+rVV10 (34 atoms): 473 s on 32 vCPUs (Intel Xeon).", "rev-vdW-DF2 relaxation of a molecule in VASP, with the learned potential PET-MAD-S choosing the steps (2 atoms): 160 s on 8 vCPUs (AMD EPYC).", "single points of a molecule in VASP, in rev-vdW-DF2, optB88-vdW, BEEF-vdW (2 atoms): 206 s on 8 vCPUs (AMD EPYC).", "single points of a molecule in VASP, in r²SCAN+rVV10 (2 atoms): 183 s on 8 vCPUs (AMD EPYC).", "search over packings with the learned potential PET-MAD-S and D3, 2 runs (45 to 49 atoms): 220 to 262 s each on 16 vCPUs (AMD EPYC).", "rev-vdW-DF2 relaxation in VASP, with the learned potential PET-MAD-S choosing the steps, 16 runs (12 to 49 atoms): 735 to 4,727 s each on 16 vCPUs (AMD EPYC, Intel Xeon).", "single points in VASP, in rev-vdW-DF2, optB88-vdW, BEEF-vdW, 11 runs (12 to 49 atoms): 2,271 to 6,617 s each on 16 vCPUs (AMD EPYC).", "single points in VASP, in r²SCAN+rVV10, 6 runs (12 to 94 atoms): 1,374 to 7,122 s each on 32 vCPUs (AMD EPYC, Intel Xeon).", "single points in VASP, in rev-vdW-DF2, with spin, 2 runs (45 to 49 atoms): 1,052 to 1,311 s each on 16 vCPUs (AMD EPYC).", "search over packings with the learned potential PET-MAD-S and D3 (94 atoms): 591 s on 32 vCPUs (AMD EPYC).", "rev-vdW-DF2 relaxation in VASP, with the learned potential PET-MAD-S choosing the steps, 3 runs (94 atoms): 2,899 to 5,944 s each on 32 vCPUs (Intel Xeon).", "single points in VASP, in rev-vdW-DF2, optB88-vdW, BEEF-vdW, 3 runs (94 atoms): 4,576 to 5,349 s each on 32 vCPUs (AMD EPYC, Intel Xeon).", "single points in VASP, in rev-vdW-DF2, with spin (94 atoms): 1,246 s on 32 vCPUs (AMD EPYC)."]}